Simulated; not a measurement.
{"title": "Ordered monolayers of R–SO₃H (R = octadecyl) on bare Ir(111)", "method": "Plane-wave PAW DFT in VASP 6.6.1, at 0 K with no vibrations. rev-vdW-DF2 relaxed the structures, and r²SCAN+rVV10, optB88-vdW and BEEF-vdW are single points on those. The three vdW-DFs use VASP's recommended PAW datasets at 500 eV, and r²SCAN+rVV10 harder ones at 600 eV. The single points have real-space projectors, a dipole correction and on a metal a finer mesh of k-points than the relaxations. Smearing is Gaussian, of 0.15 eV on a metal and otherwise 0.03, and energies are extrapolated to none. At each density, rigid molecules with extended chains were packed from random starts, the learned potential PET-MAD-S with D3 relaxed and varied the best of those, and DFT relaxed the lowest few. The free molecule is the lowest of up to four conformers, with its chain extended.", "known_errors": "This kind of calculation missed our marks against measured monolayers, each of which was compared at its measured density, or else at the one with the lowest energy per molecule. For 33 layers the change of work function was off by 0.5 to 0.6 eV (69 to 87%, by the functional), mostly too negative, which is about as poor as guessing one value. Only 8 of those were measured from a clean face, and there rev-vdW-DF2 was off by 0.4 eV (56%). The tilts of 22 were off by 23° (109%), mostly too large. The thicknesses of 13 were off by 18%, and the densities of 18 by 19%, both mostly too small. The energies are unchecked. A second, harder search of 55 random layers found a packing over 0.1 eV lower for 3 of them, by up to 0.3 eV (16%). It moved their changes of work function, which depend strongly on the packing, by about 0.14 eV (12%) on average, and by up to 1.6 eV. Finer k-points moved 16 layers' energies by at most 0.02 eV (0.3% on average). The layer is a perfect crystal with at most three molecules in its cell, on a flat face. So small a cell can space the heads unevenly, which overstates a layer's crowding. A real layer has disordered chains, domains and pinholes, and may rebuild the face, as thiolates do on Cu, Ag and Au by binding adatoms. The search started from the stated form of the head, with acidic protons free to move, so another form may be lower. No barrier to forming the layer, or to its falling apart, was calculated. The energies leave out the entropy that a gas loses on binding, and any solvent, so they don't by themselves say which density forms. ", "face": {"name": "bare Ir(111)", "made": "The slab was cut from the bulk crystal, with 4 atomic layers. The lowest 2 are held at the bulk's places. It keeps the lattice constants of r²SCAN+rVV10, and was relaxed again in each layer's own cell."}, "molecule": {"formula": "C₁₈H₃₈O₃S", "smiles": "OS(=O)(=O)CCCCCCCCCCCCCCCCCC", "R": "octadecyl"}, "equation": "R–SO₃H → RSO₃* + ½ H₂", "notation": "* marks what is on the face, and a negative energy is downhill from the clean face and the gas. A tilt is from the face's normal, and the thickness runs from the clean face's highest atom to each molecule's highest, both other than H, and is averaged over the cell's molecules. The change of work function is that of the vacuum level over the face, against that under the slab.", "layers": [{"molecules_per_nm²": 5.24, "area_per_molecule_Å²": 19.1, "molecules_in_the_cell": 1, "k_points": "10×10", "energy_of_the_equation_per_molecule_eV": {"rev-vdW-DF2": -2.15, "r²SCAN+rVV10": -2.44, "optB88-vdW": -2.83, "BEEF-vdW": -1.37}, "energy_per_area_in_rev-vdW-DF2_eV_per_nm²": -11.3, "change_of_work_function_eV": {"rev-vdW-DF2": -3.49, "r²SCAN+rVV10": -3.48, "optB88-vdW": -3.42, "BEEF-vdW": -3.28}, "work_function_of_the_clean_slab_eV": {"rev-vdW-DF2": 5.79, "r²SCAN+rVV10": 5.64, "optB88-vdW": 5.77, "BEEF-vdW": 5.72}, "tilt_of_each_tail_degrees": [19], "thickness_Å": 24.5, "gauche_bonds_within_the_cell's_tails": 0, "each_molecule's_bonds_to_the_face_Å": ["O–Ir 2.20, O–Ir 2.21, O–Ir 2.41"], "packings_relaxed_with_the_potential": 58, "DFT's_other_packings_above_it_eV_per_molecule": [0.0, 0.02]}, {"molecules_per_nm²": 4.49, "area_per_molecule_Å²": 22.3, "molecules_in_the_cell": 2, "k_points": "5×9", "energy_of_the_equation_per_molecule_eV": {"rev-vdW-DF2": -2.43, "r²SCAN+rVV10": -2.75, "optB88-vdW": -3.14, "BEEF-vdW": -1.61}, "energy_per_area_in_rev-vdW-DF2_eV_per_nm²": -10.9, "change_of_work_function_eV": {"rev-vdW-DF2": -1.99, "r²SCAN+rVV10": -1.95, "optB88-vdW": -1.93, "BEEF-vdW": -1.79}, "work_function_of_the_clean_slab_eV": {"rev-vdW-DF2": 5.79, "r²SCAN+rVV10": 5.64, "optB88-vdW": 5.77, "BEEF-vdW": 5.72}, "tilt_of_each_tail_degrees": [39, 40], "thickness_Å": 20.8, "gauche_bonds_within_the_cell's_tails": 0, "each_molecule's_bonds_to_the_face_Å": ["O–Ir 2.14, O–Ir 2.16", "O–Ir 2.19, O–Ir 2.24, O–Ir 2.29"], "packings_relaxed_with_the_potential": 80, "DFT's_other_packings_above_it_eV_per_molecule": [0.11, 0.12]}, {"molecules_per_nm²": 3.93, "area_per_molecule_Å²": 25.5, "molecules_in_the_cell": 1, "k_points": "8×9", "energy_of_the_equation_per_molecule_eV": {"rev-vdW-DF2": -2.44, "r²SCAN+rVV10": -2.67, "optB88-vdW": -3.16, "BEEF-vdW": -1.74}, "energy_per_area_in_rev-vdW-DF2_eV_per_nm²": -9.6, "change_of_work_function_eV": {"rev-vdW-DF2": -0.46, "r²SCAN+rVV10": -0.39, "optB88-vdW": -0.4, "BEEF-vdW": -0.28}, "work_function_of_the_clean_slab_eV": {"rev-vdW-DF2": 5.78, "r²SCAN+rVV10": 5.64, "optB88-vdW": 5.77, "BEEF-vdW": 5.71}, "tilt_of_each_tail_degrees": [46], "thickness_Å": 19.1, "gauche_bonds_within_the_cell's_tails": 0, "each_molecule's_bonds_to_the_face_Å": ["O–Ir 2.12, O–Ir 2.14"], "packings_relaxed_with_the_potential": 80, "DFT's_other_packings_above_it_eV_per_molecule": [0.09, 0.14]}], "between_the_densities": {"molecules_per_nm²_with_the_lowest_energy_per_molecule": {"rev-vdW-DF2": 3.93, "r²SCAN+rVV10": 4.49, "optB88-vdW": 3.93, "BEEF-vdW": 3.93}, "one_density_is_within_0.05_eV_of_the_lowest_in_every_method": false, "energy_of_each_added_molecule_eV": {"from 3.93 to 4.49 per nm²": {"rev-vdW-DF2": -2.3, "r²SCAN+rVV10": -3.3, "optB88-vdW": -3.0, "BEEF-vdW": -0.7}, "from 4.49 to 5.24 per nm²": {"rev-vdW-DF2": -0.5, "r²SCAN+rVV10": -0.5, "optB88-vdW": -1.0, "BEEF-vdW": 0.1}}, "note": "An added molecule's energy is a small difference between two layers, which magnifies their errors several times."}, "structure_of_one_layer": {"molecules_per_nm²": 4.49, "cell_Å": [[-9.488, -2.348, 0.0], [0.0, -4.695, 0.0], [0.0, 0.0, 54.0]], "atoms_Å": ["Ir -2.71 -3.13 1.00 held", "Ir -1.36 -3.91 3.21 held", "Ir 0.00 -4.69 5.43", "Ir -8.10 -3.14 7.65", "Ir 0.00 -3.13 1.00 held", "Ir -8.13 -6.26 3.21 held", "Ir -6.78 -2.36 5.44", "Ir -5.42 -3.12 7.66", "Ir -1.36 -0.78 1.00 held", "Ir 0.00 -1.57 3.21 held", "Ir -8.14 -4.69 5.44", "Ir -6.78 -5.47 7.58", "Ir -6.78 -5.48 1.00 held", "Ir -5.42 -1.57 3.21 held", "Ir -4.07 -2.35 5.42", "Ir -2.71 -3.14 7.57", "Ir -8.13 -3.13 1.00 held", "Ir -6.78 -3.91 3.21 held", "Ir -5.41 -4.69 5.44", "Ir -4.07 -5.48 7.65", "Ir -5.42 -3.13 1.00 held", "Ir -4.07 -3.91 3.21 held", "Ir -2.71 -4.71 5.44", "Ir -1.38 -0.79 7.63", "Ir -4.07 -5.48 1.00 held", "Ir -2.71 -1.57 3.21 held", "Ir -1.35 -2.34 5.44", "Ir 0.00 -3.12 7.64", "O -5.33 -7.71 9.81", "S -4.69 -6.62 10.63", "O -3.78 -7.13 11.63", "O -4.08 -5.55 9.79", "C -6.07 -5.87 11.50", "C -5.63 -5.07 12.73", "C -6.85 -4.63 13.54", "C -6.50 -3.77 14.76", "C -7.74 -3.39 15.56", "C -7.45 -2.51 16.78", "C -8.71 -2.12 17.55", "C -8.44 -1.23 18.76", "C -9.71 -0.83 19.52", "C -9.43 0.05 20.73", "C -10.69 0.46 21.49", "C -10.41 1.35 22.70", "C -11.67 1.76 23.46", "C -11.39 2.64 24.67", "C -12.66 3.06 25.42", "C -12.39 3.95 26.64", "C -13.67 4.38 27.35", "C -13.41 5.25 28.58", "H -6.69 -6.74 11.78", "H -6.62 -5.27 10.76", "H -5.04 -4.20 12.41", "H -4.97 -5.70 13.35", "H -7.40 -5.53 13.89", "H -7.54 -4.08 12.88", "H -5.79 -4.32 15.41", "H -5.97 -2.86 14.43", "H -8.46 -2.86 14.90", "H -8.27 -4.31 15.89", "H -6.75 -3.04 17.46", "H -6.92 -1.59 16.45", "H -9.24 -3.03 17.87", "H -9.41 -1.60 16.86", "H -7.90 -0.32 18.44", "H -7.75 -1.76 19.45", "H -10.24 -1.74 19.84", "H -10.39 -0.31 18.83", "H -8.75 -0.47 21.42", "H -8.89 0.96 20.40", "H -11.24 -0.45 21.81", "H -11.38 0.99 20.80", "H -9.73 0.81 23.39", "H -9.87 2.25 22.37", "H -12.22 0.85 23.78", "H -12.36 2.29 22.77", "H -10.71 2.11 25.37", "H -10.84 3.55 24.35", "H -13.21 2.16 25.74", "H -13.33 3.59 24.72", "H -11.83 4.85 26.32", "H -11.73 3.41 27.35", "H -14.31 4.92 26.64", "H -14.24 3.48 27.65", "H -12.83 6.15 28.31", "H -12.83 4.70 29.34", "H -14.35 5.59 29.05", "O -0.02 -3.31 9.88", "S -0.05 -4.74 10.29", "O -1.27 -5.44 9.82", "O 1.22 -5.44 9.93", "C -0.17 -4.74 12.06", "C -1.40 -3.97 12.54", "C -1.31 -3.64 14.03", "C -2.47 -2.78 14.52", "C -2.32 -2.36 15.98", "C -3.46 -1.46 16.47", "C -3.30 -1.03 17.93", "C -4.43 -0.12 18.41", "C -4.28 0.30 19.88", "C -5.41 1.20 20.37", "C -5.25 1.61 21.84", "C -6.39 2.51 22.34", "C -6.23 2.91 23.81", "C -7.36 3.79 24.32", "C -7.19 4.20 25.79", "C -8.33 5.07 26.32", "C -8.14 5.47 27.79", "C -9.31 6.30 28.33", "H 0.77 -4.27 12.41", "H -0.17 -5.80 12.36", "H -2.31 -4.55 12.31", "H -1.50 -3.04 11.96", "H -0.35 -3.11 14.23", "H -1.26 -4.58 14.63", "H -2.54 -1.87 13.88", "H -3.42 -3.31 14.37", "H -2.28 -3.27 16.62", "H -1.36 -1.84 16.13", "H -3.50 -0.56 15.82", "H -4.42 -1.98 16.34", "H -2.33 -0.51 18.06", "H -3.26 -1.93 18.57", "H -5.40 -0.64 18.28", "H -4.48 0.78 17.77", "H -3.31 0.82 20.01", "H -4.22 -0.60 20.51", "H -5.46 2.11 19.74", "H -6.38 0.68 20.24", "H -4.29 2.14 21.97", "H -5.19 0.71 22.47", "H -6.44 3.42 21.71", "H -7.35 1.98 22.20", "H -5.27 3.43 23.94", "H -6.17 2.00 24.43", "H -7.43 4.71 23.70", "H -8.33 3.26 24.20", "H -6.23 4.74 25.91", "H -7.11 3.28 26.41", "H -9.29 4.52 26.21", "H -8.42 5.98 25.70", "H -8.01 4.56 28.40", "H -7.20 6.04 27.89", "H -10.25 5.73 28.28", "H -9.45 7.22 27.74", "H -9.15 6.59 29.38"]}, "run_times": ["rev-vdW-DF2 relaxation of a molecule in VASP, with the learned potential PET-MAD-S choosing the steps, 3 runs (60 atoms): 833 to 1,070 s each on 32 vCPUs (AMD EPYC).", "single points of a molecule in VASP, in rev-vdW-DF2, optB88-vdW, BEEF-vdW (60 atoms): 626 s on 32 vCPUs (AMD EPYC).", "single points of a molecule in VASP, in r²SCAN+rVV10 (60 atoms): 760 s on 32 vCPUs (AMD EPYC).", "rev-vdW-DF2 relaxation of a molecule in VASP, with the learned potential PET-MAD-S choosing the steps (2 atoms): 160 s on 8 vCPUs (AMD EPYC).", "single points of a molecule in VASP, in rev-vdW-DF2, optB88-vdW, BEEF-vdW (2 atoms): 206 s on 8 vCPUs (AMD EPYC).", "single points of a molecule in VASP, in r²SCAN+rVV10 (2 atoms): 183 s on 8 vCPUs (AMD EPYC).", "search over packings with the learned potential PET-MAD-S and D3, 2 runs (71 to 75 atoms): 331 to 435 s each on 16 vCPUs (AMD EPYC).", "rev-vdW-DF2 relaxation in VASP, with the learned potential PET-MAD-S choosing the steps, 9 runs (71 to 146 atoms): 962 to 11,052 s each on 32 vCPUs (AMD EPYC, Intel Xeon).", "rev-vdW-DF2 relaxation in VASP, with the learned potential PET-MAD-S choosing the steps, 7 runs (12 to 28 atoms): 576 to 2,496 s each on 16 vCPUs (AMD EPYC, Intel Xeon).", "single points in VASP, in rev-vdW-DF2, optB88-vdW, BEEF-vdW, 4 runs (71 to 146 atoms): 1,368 to 8,312 s each on 32 vCPUs (AMD EPYC, Intel Xeon).", "single points in VASP, in r²SCAN+rVV10, 6 runs (12 to 146 atoms): 1,869 to 9,967 s each on 32 vCPUs (AMD EPYC, Intel Xeon).", "single points in VASP, in rev-vdW-DF2, with spin, 3 runs (71 to 146 atoms): 770 to 2,656 s each on 32 vCPUs (AMD EPYC, Intel Xeon).", "single points in VASP, in rev-vdW-DF2, optB88-vdW, BEEF-vdW, 4 runs (12 to 28 atoms): 1,717 to 2,826 s each on 16 vCPUs (AMD EPYC).", "search over packings with the learned potential PET-MAD-S and D3 (146 atoms): 1,046 s on 32 vCPUs (AMD EPYC)."]}